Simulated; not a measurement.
{"series": "Adsorption of compounds of Al on Ge(110), with one H on each top Ge atom", "what_changes": "the ligands", "about": "These values are gathered from the members' own records, and the series may have further members that aren't given here. A pair of members is compared in the methods that have both. The methods disagree on it if two put it in opposite orders, each by more than any stated margin, and it's otherwise too close to tell if one is within that margin. Signs are counted likewise. A percentage is null where the mean size is within the margin. Agreement between methods doesn't show that they're right.", "quantities": [{"quantity": "adsorption energy, in eV", "methods_and_checks": ["Plane-wave PAW DFT, with one adsorbate in a periodic slab's cell. A learned potential proposed the poses, r²SCAN+rVV10 relaxed the best, and the other functionals took its lowest structure, which they relaxed again on metals and left as it was elsewhere, so another form may be lower in them. Each value is for the lowest structure found in which the adsorbate stays whole, counted from the clean slab and the free adsorbate, and is negative for binding. A member that reacted in every start, or in effect in its lowest structure, is missing. Reactions weren't searched for and no barrier was calculated, so a member with no remark on a lower product may be only metastable too. Members can also differ in their cell, as each one's coverage shows, and unlike surfaces in their slab's thickness and in how fully they're ended."], "members": [{"member": "AlCl3", "note": "0.7 per nm²; Al partly bonded to the surface's H at 1.83 Å; counted from the monomer, though its vapour can be largely dimers; its class is unchecked against measurements", "r²SCAN+rVV10": -0.76, "rev-vdW-DF2": -0.72, "RPBE-D3": -0.76, "HSE06-D3": -0.91, "ωB97M-V": -0.74}, {"member": "AlMe2Cl", "note": "0.7 per nm²; Al partly bonded to the surface's H at 2.00 Å; counted from the monomer, though its vapour can be largely dimers; its class is unchecked against measurements", "r²SCAN+rVV10": -0.55, "rev-vdW-DF2": -0.51, "RPBE-D3": -0.53, "HSE06-D3": -0.67, "ωB97M-V": -0.56}, {"member": "AlMe3", "note": "0.7 per nm²; Al partly bonded to the surface's H at 2.08 Å; counted from the monomer, though its vapour can be largely dimers; its class is unchecked against measurements", "r²SCAN+rVV10": -0.48, "rev-vdW-DF2": -0.45, "RPBE-D3": -0.46, "HSE06-D3": -0.59, "ωB97M-V": -0.5}], "agreement": {"margin": 0.05, "all methods": {"on_each_member's_sign": {"agree": 3, "disagree": 0}, "on_each_pair's_order": {"agree": 3, "disagree": 0}}, "rev-vdW-DF2 against r²SCAN+rVV10": {"on_each_member's_sign": {"agree": 3, "disagree": 0}, "on_each_pair's_order": {"agree": 3, "disagree": 0}, "mean_difference": 0.0367, "mean_absolute_difference_as_percent_of_the_mean_size": 6.1, "mean_absolute_difference_in_changes_between_members_as_percent_of_their_mean_size": 3.6}, "RPBE-D3 against r²SCAN+rVV10": {"on_each_member's_sign": {"agree": 3, "disagree": 0}, "on_each_pair's_order": {"agree": 3, "disagree": 0}, "mean_difference": 0.0133, "mean_absolute_difference_as_percent_of_the_mean_size": 2.2, "mean_absolute_difference_in_changes_between_members_as_percent_of_their_mean_size": 7.1}, "HSE06-D3 against r²SCAN+rVV10": {"on_each_member's_sign": {"agree": 3, "disagree": 0}, "on_each_pair's_order": {"agree": 3, "disagree": 0}, "mean_difference": -0.127, "mean_absolute_difference_as_percent_of_the_mean_size": 21.2, "mean_absolute_difference_in_changes_between_members_as_percent_of_their_mean_size": 14.3}, "ωB97M-V against r²SCAN+rVV10": {"on_each_member's_sign": {"agree": 3, "disagree": 0}, "on_each_pair's_order": {"agree": 3, "disagree": 0}, "mean_difference": -0.00333, "mean_absolute_difference_as_percent_of_the_mean_size": 2.8, "mean_absolute_difference_in_changes_between_members_as_percent_of_their_mean_size": 14.3}}}]}